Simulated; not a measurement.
{"material": "Fm-3m Rh₂P(100) on F-43m GaSb(100)", "family": "metals on semiconductors and insulators", "design": {"substrate": "GaSb", "film": "Rh2P", "fit": 1}, "method": "One abrupt interface between two stoichiometric slabs in vacuum, at 0 K, with the film strained to the substrate. Indices are on the axes of each space group's standard setting. Each crystal was relaxed beforehand in r²SCAN+rVV10 in VASP. The learned potential PET-MAD ranked its faces and endings, and with D3 chose the arrangement, and but for magnetic metals and some other magnets set the film's thinning and inner displacements and each slab's far face, which DFT holds as they are. r²SCAN+rVV10 in our DFT code (PAW, 480 eV, dipole correction) relaxed up to 6 Å on each side of the interface, and the same atoms of each slab alone, for up to three pairs of endings. The values are those of the pair with the highest work of separation less the cost of its two cuts, which is the potential's less what the bare slabs gain in DFT. Band edges are those of the unstrained bulk crystals in HSE06, plus any spin–orbit shift from r²SCAN in VASP, lined up by the atoms' potentials in each slab's middle, and followed to the interface along any field there.", "check_against_measurements": {"summary": "The barriers were compared with published measurements on 249 pairs, whatever face was measured and with a pair's two barriers related by its measured gap, and were 0.45 eV off for electrons and 0.53 for holes (root mean square), with the largest misses on wide gaps. Their differences between two substrates under one metal beat predicting none, though for electrons only narrowly without the gaps of over 5 eV, but those between two metals on one substrate didn't: they were 0.44 eV off against 0.38, though 70% of those measured at 0.2 eV or more had the right sign. The works were compared with those of 62 pairs, mostly from liquid drops on ceramics or glass and then raised by 28% (the median by which the solid metals' calculated surface energies exceed their liquids' measured surface tensions), and were 0.76 J/m² too high on average, most of all on nitrides, SiC and diamond, and their differences were worse than predicting none (1.04 against 0.54 J/m²). The dipole is unchecked. Where two metals' barriers were calculated to differ by 0.65 eV or more, the measured difference was typically a third of that, so a ranking of metals is the calculation's, and may not hold in real contacts. The 25 electron barriers that were calculated at 0.6 eV or less, with 1.5 eV or more for holes, were 0.5 eV too low on average. About a fifth of the library was added after this comparison: most of its magnets, ordered alloys and semimetals, every crystal of over 24 atoms, and those with Pr, Nd or a noble gas. Eleven electron barriers with those metals, seven of them Cr's, were then 0.77 eV off, or 0.43 without Cr on BN, which was 2.2 eV too low. Three more were stopped unfinished.", "properties": {"electron barrier": {"bar": "missed, with an error in a change of substrate of 0.63 eV, against a bar of 0.40 and 1.31 for predicting no change", "least_change_taken_as_resolved": "0.65 eV"}, "hole barrier": {"bar": "missed, with an error in a change of substrate of 0.80 eV, against a bar of 0.40 and 1.71 for predicting no change", "least_change_taken_as_resolved": "0.8 eV"}}, "failed": {"a barrier's change between two metals on one substrate": "an error of 0.44 eV, against a bar of 0.40 and 0.38 for predicting no change", "work of separation": "an error in a change of 1.04 J/m², against a bar of 0.45 and 0.54 for predicting no change"}}, "known_limit": "Against measurements of liquid metals on crystals with a gap, this method's works of separation did worse than predicting no change. They are those of ideal, clean faces, and can be many times the measured ones, above all on diamond, SiC and nitrides. Our DFT code often warns that a k-mesh, which is shifted off Γ, lacks the crystal's symmetry. For 107 bulk crystals with that warning, the HSE06 gaps were within 0.1 eV of VASP's. Its effect on the slabs is untested.", "warnings": ["Nothing tests how far the two crystals would react in time, or whether this interface could be grown. Other faces, endings or oxygen contents can give very different values."], "caution": "Some of these results are doubtful; see the notes after them.", "substrate": {"formula": "GaSb", "space_group": "F-43m", "lattice_lengths_A": [6.11, 6.11, 6.11], "face": "(100)", "cells_in_the_ending": 2, "outer_planes_before_relaxing": "Ga, Sb₂ at 1.5 Å", "on_the_relaxed_bare_face": "each element's outermost atom lies at a depth of 0.0 Å for Ga and 0.1 Å for Sb", "hse06_gap_eV": 0.61, "r2scan_rvv10_gap_without_spin_orbit_coupling_eV": 0.49, "spin_orbit_coupling_included": true, "bare_ionisation_energy_eV": 4.34, "bare_electron_affinity_eV": 3.73}, "film": {"formula": "Rh2P", "space_group": "Fm-3m", "lattice_lengths_A": [5.498, 5.498, 5.498], "face": "(100)", "cells_in_the_ending": 1, "outer_planes_before_relaxing": "Rh₂, P at 1.4 Å, Rh₂ at 2.7 Å", "on_the_relaxed_bare_face": "each element's outermost atom lies at a depth of 0.0 Å for Rh and 1.3 Å for P", "note": "The lattice lengths are the unstrained crystal's, and the bare levels the strained film's.", "bare_work_function_eV": 4.67}, "fit": "5 cells of Rh₂P(100) on 4 of GaSb(100), with [031] along [01-1], in 74.7 Å² and 139 atoms; the film is strained by −0.6% and −0.6% in the plane and +0.4% along its normal", "values": {"electron_barrier_eV": 0.44, "hole_barrier_eV": 0.17, "work_of_separation_J_per_m2": 3.21, "shortest_distance_across_A": 2.41, "interface_dipole_eV": 0.5}, "standard_errors": {}, "definitions": {"electron_barrier_eV": "The substrate's conduction edge less the Fermi level.", "hole_barrier_eV": "The Fermi level less the substrate's valence edge.", "work_of_separation_J_per_m2": "The energy to part the interface into two relaxed slabs, with the film still strained.", "shortest_distance_across_A": "The shortest distance between an atom of the substrate and one of the film.", "interface_dipole_eV": "How far joining raises the film's levels against the substrate's, from where a common vacuum level puts them."}, "search": ["the learned potential PET-MAD, with D3's dispersion, relaxed 32 placings of 4 pairs of endings, and has a work of separation of 3.36 J/m² for this one", "GaSb(100) is made neutral by a partly filled outer plane, and ends, before relaxing and in 2 cells of its face, in Ga, Sb₂ at 1.5 Å", "Rh₂P ends, before relaxing and in one cell of its face, in Rh₂, P at 1.4 Å, Rh₂ at 2.7 Å"], "other_endings": ["in the same DFT with GaSb ending in Sb, Ga₂ at 1.5 Å, which ranks 0.11 J/m² behind: electron barrier 0.70 eV, hole barrier −0.08 eV, dipole −0.45 eV and work of separation 3.36 J/m², with a bare ionisation energy of 5.03 eV for GaSb and Rh–Ga nearest across (its joined cell's furthest atom, of Sb, moved 1.41 Å; less sure, for a field in a slab, a negative barrier, states deep in a bare slab's gap and a rearranged joined cell)"], "bonding": "shortest distance across 2.41 Å (Rh–Ga, the film's atom first); contacts within 1.17 times their covalent radii and 0.7 Å of both atoms' shortest: Rh–Ga 10.7 per nm² at 2.41–2.65 Å, Rh–Sb 21.4 per nm² at 2.51–2.93 Å", "structure": {"cell_A": [[0.0, 8.64, 0.0], [-8.64, 0.0, 0.0], [0.0, 0.0, 50.4]], "symbols": "Ga Sb Sb Ga Ga Sb Sb Ga Ga Sb Sb Ga Ga Sb Sb Ga Ga Sb Sb Ga Ga Sb Sb Ga Ga Sb Sb Ga Ga Sb Sb Ga Ga Sb Sb Ga Ga Sb Sb Ga Ga Sb Sb Ga Ga Sb Sb Ga Ga Sb Sb Ga Ga Sb Sb Ga Ga Sb Sb Ga Ga Sb Sb Ga P Rh Rh P Rh Rh P Rh Rh P Rh Rh P Rh Rh P Rh Rh P Rh Rh P Rh Rh P Rh Rh P Rh Rh P Rh Rh P Rh Rh P Rh Rh P Rh Rh P Rh Rh P Rh Rh P Rh Rh P Rh Rh P Rh Rh P Rh Rh P Rh Rh P Rh Rh P Rh Rh P Rh Rh P Rh Rh", "substrate_atoms": 64, "positions_from_the_learned_potential_A": [[-4.31, 4.32, 7.13], [-6.8, 4.32, 7.25], [-1.82, 4.32, 7.25], [-2.16, 6.48, 8.86], [-2.16, 2.16, 8.86], [-8.64, 2.15, 10.43], [-0.0, 6.49, 10.43], [-0.0, 0.0, 11.95], [-0.0, 4.32, 11.95], [-6.48, 4.32, 13.48], [-2.16, 4.32, 13.48], [-6.48, 2.16, 15.0], [-6.48, 6.48, 15.0], [-0.0, 2.16, 16.53], [-0.0, 6.48, 16.53], [-4.32, 4.32, 18.06], [0.0, 4.32, 18.06], [-6.48, 4.32, 19.59], [-2.16, 4.32, 19.59], [-6.48, 2.16, 21.11], [-2.16, 2.16, 21.11], [0.0, 2.16, 22.64], [-0.0, 6.48, 22.64], [-4.32, 4.32, 24.17], [0.0, 4.32, 24.17], [-6.44, 4.55, 25.77], [-2.12, 4.18, 25.69], [-1.96, 6.23, 27.38], [-2.32, 1.91, 27.03], [-1.35, 1.18, 29.36], [-8.52, 6.3, 29.24], [-7.1, 2.88, 29.48], [-8.63, 8.64, 7.13], [-2.48, 0.0, 7.25], [-6.14, 8.64, 7.25], [-6.48, 2.16, 8.86], [-6.48, 6.48, 8.86], [-4.32, 6.47, 10.43], [-4.32, 2.17, 10.43], [-4.32, 4.32, 11.95], [-4.32, 0.0, 11.95], [-2.16, 0.0, 13.48], [-6.48, 0.0, 13.48], [-2.16, 6.48, 15.0], [-2.16, 2.16, 15.0], [-4.32, 6.48, 16.53], [-4.32, 2.16, 16.53], [0.0, 0.0, 18.06], [-4.32, 0.0, 18.06], [-2.16, 8.64, 19.59], [-6.48, 0.0, 19.59], [-2.16, 6.48, 21.11], [-6.48, 6.48, 21.11], [-4.32, 6.48, 22.64], [-4.32, 2.16, 22.64], [0.0, 0.0, 24.17], [-4.32, 0.0, 24.17], [-2.19, 8.35, 25.68], [-6.54, 0.11, 25.73], [-6.67, 2.33, 27.14], [-6.33, 6.75, 27.48], [-3.36, 4.86, 29.33], [-4.47, 1.89, 28.88], [-5.11, 7.8, 29.46], [-5.96, 5.44, 43.27], [-6.83, 7.17, 42.04], [-4.23, 6.31, 42.04], [-8.55, 6.31, 40.66], [-7.69, 4.58, 39.29], [-6.83, 7.17, 39.29], [-5.96, 5.44, 37.92], [-6.82, 7.17, 36.54], [-7.69, 4.58, 36.54], [-8.55, 6.31, 35.17], [-7.69, 4.58, 33.81], [-5.1, 3.71, 33.76], [-5.98, 5.42, 32.39], [-6.83, 7.15, 31.11], [-7.71, 4.6, 31.06], [-2.51, 7.17, 43.27], [-3.37, 0.26, 42.04], [-0.78, 8.04, 42.04], [-5.1, 8.04, 40.66], [-4.23, 6.31, 39.29], [-3.37, 0.26, 39.29], [-2.5, 7.17, 37.92], [-3.37, 0.26, 36.54], [-4.23, 6.31, 36.54], [-5.09, 8.04, 35.17], [-4.23, 6.31, 33.84], [-1.64, 5.45, 33.83], [-2.48, 7.21, 32.39], [-3.34, 0.29, 30.92], [-4.23, 6.33, 31.17], [-4.23, 1.99, 43.27], [-5.1, 3.72, 42.04], [-2.51, 2.85, 42.04], [-6.83, 2.85, 40.66], [-5.96, 1.12, 39.29], [-5.1, 3.72, 39.29], [-4.23, 1.99, 37.92], [-5.1, 3.72, 36.54], [-5.96, 1.12, 36.54], [-6.81, 2.86, 35.17], [-5.95, 1.12, 33.8], [-3.36, 0.26, 33.76], [-4.22, 1.99, 32.37], [-5.1, 3.68, 30.93], [-5.94, 1.08, 31.04], [-0.78, 3.72, 43.27], [-1.64, 5.44, 42.04], [-7.69, 4.58, 42.04], [-3.37, 4.58, 40.66], [-2.51, 2.85, 39.29], [-1.64, 5.44, 39.29], [-0.78, 3.72, 37.92], [-1.64, 5.44, 36.54], [-2.5, 2.85, 36.54], [-3.37, 4.58, 35.16], [-2.51, 2.85, 33.79], [-8.55, 1.99, 33.86], [-0.79, 3.74, 32.42], [-1.61, 5.48, 31.1], [-2.49, 2.91, 31.01], [-7.69, 0.26, 43.27], [-8.55, 1.99, 42.04], [-5.96, 1.12, 42.04], [-1.64, 1.12, 40.66], [-0.78, 8.04, 39.29], [-8.55, 1.99, 39.29], [-7.69, 0.26, 37.92], [-8.55, 1.99, 36.54], [-0.78, 8.04, 36.54], [-1.65, 1.12, 35.17], [-0.77, 8.04, 33.8], [-6.82, 7.16, 33.83], [-7.67, 0.24, 32.43], [-8.52, 2.0, 31.2], [-0.73, 8.02, 31.05]], "relaxed_positions_A": [[-4.31, 4.32, 7.13], [-6.8, 4.32, 7.25], [-1.82, 4.32, 7.25], [-2.16, 6.48, 8.86], [-2.16, 2.16, 8.86], [-8.64, 2.15, 10.43], [-0.0, 6.49, 10.43], [0.0, 0.0, 11.95], [0.0, 4.32, 11.95], [-6.48, 4.32, 13.48], [-2.16, 4.32, 13.48], [-6.48, 2.16, 15.0], [-6.48, 6.48, 15.0], [0.0, 2.16, 16.53], [0.0, 6.48, 16.53], [-4.32, 4.32, 18.06], [0.0, 4.32, 18.06], [-6.48, 4.32, 19.59], [-2.16, 4.32, 19.59], [-6.48, 2.16, 21.11], [-2.16, 2.16, 21.11], [0.0, 2.16, 22.64], [0.0, 6.48, 22.64], [-4.32, 4.32, 24.17], [0.0, 4.32, 24.17], [-6.44, 4.57, 25.75], [-2.12, 4.21, 25.67], [-1.92, 6.25, 27.37], [-2.29, 1.95, 27.04], [-1.3, 1.17, 29.37], [-8.52, 6.3, 29.24], [-7.09, 2.87, 29.53], [-8.63, 8.64, 7.13], [-2.48, 0.0, 7.25], [-6.14, 8.64, 7.25], [-6.48, 2.16, 8.86], [-6.48, 6.48, 8.86], [-4.32, 6.47, 10.43], [-4.32, 2.17, 10.43], [-4.32, 4.32, 11.95], [-4.32, 0.0, 11.95], [-2.16, 0.0, 13.48], [-6.48, 0.0, 13.48], [-2.16, 6.48, 15.0], [-2.16, 2.16, 15.0], [-4.32, 6.48, 16.53], [-4.32, 2.16, 16.53], [0.0, 0.0, 18.06], [-4.32, 0.0, 18.06], [-2.16, 8.64, 19.59], [-6.48, 0.0, 19.59], [-2.16, 6.48, 21.11], [-6.48, 6.48, 21.11], [-4.32, 6.48, 22.64], [-4.32, 2.16, 22.64], [0.0, 0.0, 24.17], [-4.32, 0.0, 24.17], [-2.19, 8.37, 25.68], [-6.53, 0.12, 25.72], [-6.71, 2.35, 27.16], [-6.27, 6.74, 27.47], [-3.39, 4.95, 29.34], [-4.39, 1.9, 28.97], [-5.11, 7.74, 29.49], [-5.95, 5.45, 43.31], [-6.82, 7.18, 42.09], [-4.22, 6.31, 42.09], [-8.54, 6.31, 40.7], [-7.68, 4.58, 39.33], [-6.82, 7.18, 39.33], [-5.95, 5.45, 37.97], [-6.81, 7.18, 36.59], [-7.68, 4.59, 36.59], [-8.54, 6.32, 35.22], [-7.69, 4.57, 33.85], [-5.08, 3.71, 33.79], [-5.99, 5.4, 32.45], [-6.84, 7.14, 31.16], [-7.72, 4.62, 31.1], [-2.49, 7.18, 43.31], [-3.36, 0.27, 42.09], [-0.77, 8.04, 42.09], [-5.09, 8.04, 40.7], [-4.22, 6.31, 39.33], [-3.36, 0.27, 39.33], [-2.49, 7.18, 37.97], [-3.36, 0.27, 36.59], [-4.22, 6.31, 36.59], [-5.08, 8.05, 35.21], [-4.22, 6.31, 33.91], [-1.64, 5.47, 33.86], [-2.45, 7.23, 32.44], [-3.32, 0.29, 30.9], [-4.23, 6.33, 31.27], [-4.22, 1.99, 43.31], [-5.09, 3.72, 42.09], [-2.49, 2.86, 42.09], [-6.82, 2.86, 40.7], [-5.95, 1.13, 39.33], [-5.09, 3.72, 39.33], [-4.22, 1.99, 37.97], [-5.09, 3.72, 36.59], [-5.95, 1.13, 36.59], [-6.8, 2.86, 35.21], [-5.94, 1.13, 33.83], [-3.36, 0.27, 33.77], [-4.21, 1.99, 32.36], [-5.1, 3.71, 30.95], [-5.94, 1.07, 31.06], [-0.77, 3.72, 43.31], [-1.63, 5.45, 42.09], [-7.68, 4.59, 42.09], [-3.36, 4.59, 40.7], [-2.5, 2.86, 39.33], [-1.63, 5.45, 39.33], [-0.77, 3.72, 37.97], [-1.63, 5.45, 36.59], [-2.49, 2.86, 36.59], [-3.36, 4.58, 35.21], [-2.5, 2.86, 33.8], [-8.54, 1.99, 33.91], [-0.79, 3.75, 32.46], [-1.6, 5.49, 31.12], [-2.51, 2.92, 30.96], [-7.68, 0.27, 43.31], [-8.54, 1.99, 42.09], [-5.95, 1.13, 42.09], [-1.63, 1.13, 40.7], [-0.77, 8.04, 39.33], [-8.54, 1.99, 39.33], [-7.68, 0.27, 37.97], [-8.54, 1.99, 36.59], [-0.77, 8.04, 36.59], [-1.65, 1.13, 35.21], [-0.75, 8.05, 33.85], [-6.8, 7.16, 33.87], [-7.65, 0.24, 32.48], [-8.53, 2.0, 31.26], [-0.7, 8.02, 31.08]], "largest_force_eV_per_A": 0.013}, "notes_on_the_results": {"warnings": ["GaSb's bare levels, and so the dipole, are those of its partly filled plane, and may be far from a real surface's. So may the line-up, where the crystals hardly bond.", "The joined cell has rearranged, moving an atom of Ga in GaSb by 2.2 Å, and another search could end elsewhere.", "Alone, the slab of GaSb has rearranged, moving an atom of Ga by 1.3 Å. Its bare levels are that slab's, and the work is measured against it."]}, "run_times": ["structure search with the learned potential PET-MAD and D3 (139 atoms): 391 s on 16 vCPUs (AMD EPYC).", "r²SCAN+rVV10 potentials and edges of a bulk crystal in our DFT code (2 atoms): 4 s on 16 vCPUs (AMD EPYC).", "HSE06 band edges of a bulk crystal in our DFT code (2 atoms): 8 s on 16 vCPUs (AMD EPYC).", "r²SCAN+rVV10 relaxation of a slab in our DFT code, 5 runs (64 to 139 atoms): 31 to 554 s each on 16 vCPUs (AMD EPYC, Intel Xeon).", "r²SCAN+rVV10 single point of a slab in our DFT code, 2 runs (139 atoms): 195 to 219 s each on 60 vCPUs (AMD EPYC, Intel Xeon).", "r²SCAN+rVV10 single point of a slab in our DFT code, 3 runs (64 to 75 atoms): 75 to 143 s each on 16 vCPUs (Intel Xeon)."]}